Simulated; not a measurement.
{"material": "amorphous Si₅₂La₃₅Y₁₃ oxynitride with 6% N", "family": "silicate, aluminate and oxynitride glasses", "design": {"Al": 0, "Mg": 0, "Sr": 0, "La": 35, "Y": 13, "Sc": 0, "Ta": 0, "Ti": 0, "nitrogen": 6}, "nominal_atomic_percent": {"Si": 19.2, "La": 12.92, "Y": 4.8, "O": 59.3, "N": 3.79}, "method": "One small cell of this glass, which a learned potential quenched from the melt. r²SCAN in the DFT code relaxed the atoms without spin, in a cell whose volume the potential had set, and HSE06 was run on the result. A gap lies between a cell's highest filled and lowest empty levels at Γ, so tail and defect states count. The formation energy is from the elements' crystals and O₂ and N₂ molecules, with no correction. The quench is many orders of magnitude faster than any real melt's, and the glass has no hydrogen or pores, so a deposited film may be denser or lighter. This composition may crystallise, unmix or lose nitrogen when it is really melted.", "check_against_measurements": "None of these values has been checked against measurements.", "atoms_in_the_cell": {"La": 11, "N": 3, "O": 48, "Si": 15, "Y": 4}, "shows_crystalline_order": false, "formation_energy_ev_per_atom": -3.238, "r2scan_gap_ev": 4.064, "hse06_gap_ev": 5.148, "relaxation": {"converged": true, "steps": 12, "energy_change_ev": -0.139, "largest_force_left_ev_per_angstrom": 0.046}, "structure_from_the_learned_potential": {"cubic_cell_side_angstrom": 10.528, "positions_angstrom": {"La": [[8.105, 10.382, 8.538], [4.991, 10.317, 1.8], [2.132, 7.943, 3.846], [1.973, 8.589, 7.419], [7.808, 6.578, 6.804], [1.062, 0.091, 1.309], [3.809, 3.838, 1.657], [7.893, 0.617, 4.514], [4.675, 1.265, 6.364], [6.475, 6.728, 2.825], [0.324, 4.057, 3.402]], "N": [[2.706, 2.084, 5.186], [7.318, 5.554, 0.673], [7.427, 2.359, 9.252]], "O": [[7.507, 8.988, 2.584], [0.209, 6.255, 4.294], [2.178, 6.414, 6.041], [2.961, 2.697, 10.006], [8.622, 9.522, 6.157], [0.171, 10.398, 7.535], [3.166, 0.216, 0.101], [5.1, 8.63, 0.209], [7.385, 2.723, 3.539], [7.2, 1.632, 6.697], [2.413, 10.409, 3.288], [8.831, 8.128, 8.961], [3.155, 3.826, 7.574], [0.957, 8.15, 9.595], [5.386, 4.208, 9.638], [5.792, 2.322, 0.85], [0.8, 4.199, 5.808], [9.609, 9.141, 0.691], [9.875, 6.574, 0.472], [7.546, 4.361, 7.258], [5.683, 10.338, 4.682], [9.434, 2.482, 7.784], [3.75, 9.002, 5.775], [5.463, 4.6, 3.108], [2.437, 5.215, 9.965], [6.096, 9.304, 8.238], [0.681, 8.981, 5.383], [2.522, 4.847, 3.348], [1.896, 8.36, 1.662], [3.751, 7.968, 8.717], [5.398, 3.438, 5.372], [10.174, 0.938, 5.251], [9.996, 1.841, 10.413], [10.13, 6.454, 6.907], [6.024, 6.746, 9.045], [7.431, 5.238, 4.546], [7.358, 0.082, 0.51], [4.111, 1.761, 2.856], [2.708, 0.812, 7.987], [1.57, 2.188, 2.571], [9.108, 0.561, 2.313], [4.733, 6.04, 0.822], [0.967, 3.306, 8.694], [6.192, 7.699, 5.292], [4.627, 8.322, 3.347], [4.932, 1.563, 8.965], [9.361, 4.178, 1.647], [9.369, 4.42, 9.644]], "Si": [[10.171, 10.012, 6.036], [10.001, 2.982, 9.278], [5.93, 5.642, 10.286], [9.952, 7.923, 10.083], [5.092, 8.804, 4.881], [2.682, 1.468, 3.616], [5.891, 2.648, 9.79], [5.302, 8.267, 9.161], [2.455, 3.946, 9.006], [6.481, 3.94, 4.224], [8.936, 5.242, 0.467], [3.371, 1.216, 9.397], [7.78, 2.848, 7.654], [0.621, 5.862, 5.833], [8.358, 9.839, 1.522]], "Y": [[1.039, 2.02, 6.734], [8.066, 2.317, 1.202], [3.298, 4.355, 5.418], [2.881, 7.273, 0.118]]}}, "structure_relaxed_by_dft": {"cubic_cell_side_angstrom": 10.528, "positions_angstrom": {"La": [[8.144, 10.387, 8.553], [5.017, 10.31, 1.782], [2.123, 7.957, 3.851], [1.935, 8.531, 7.428], [7.826, 6.612, 6.884], [1.081, 0.105, 1.279], [3.797, 3.812, 1.655], [7.9, 0.61, 4.52], [4.671, 1.256, 6.335], [6.494, 6.694, 2.872], [0.344, 4.072, 3.407]], "N": [[2.678, 2.11, 5.147], [7.296, 5.473, 0.678], [7.418, 2.422, 9.28]], "O": [[7.516, 9.034, 2.589], [0.215, 6.254, 4.287], [2.181, 6.418, 6.018], [2.928, 2.676, 9.989], [8.646, 9.516, 6.144], [0.154, 10.399, 7.57], [3.187, 0.204, 0.066], [5.144, 8.609, 0.214], [7.295, 2.688, 3.486], [7.221, 1.629, 6.726], [2.352, 10.432, 3.28], [8.817, 8.071, 8.981], [3.172, 3.805, 7.551], [0.944, 8.102, 9.618], [5.315, 4.189, 9.671], [5.756, 2.273, 0.836], [0.797, 4.214, 5.791], [9.615, 9.156, 0.681], [9.831, 6.583, 0.543], [7.51, 4.383, 7.262], [5.708, 10.29, 4.735], [9.427, 2.543, 7.767], [3.73, 8.972, 5.771], [5.342, 4.619, 3.23], [2.458, 5.212, 9.955], [6.164, 9.244, 8.233], [0.705, 9.022, 5.405], [2.521, 4.871, 3.326], [1.933, 8.389, 1.654], [3.767, 8.014, 8.727], [5.425, 3.365, 5.413], [10.166, 0.969, 5.277], [9.986, 1.896, 10.364], [10.159, 6.486, 6.912], [6.008, 6.709, 9.064], [7.432, 5.18, 4.523], [7.389, 0.087, 0.488], [4.139, 1.729, 2.88], [2.702, 0.816, 7.952], [1.625, 2.219, 2.491], [9.136, 0.582, 2.298], [4.731, 6.034, 0.861], [0.971, 3.366, 8.663], [6.166, 7.637, 5.317], [4.634, 8.314, 3.356], [4.929, 1.559, 8.93], [9.373, 4.161, 1.63], [9.383, 4.488, 9.617]], "Si": [[10.182, 10.043, 6.061], [10.01, 3.052, 9.244], [5.902, 5.613, 10.31], [9.943, 7.896, 10.107], [5.086, 8.764, 4.904], [2.674, 1.483, 3.58], [5.863, 2.641, 9.784], [5.327, 8.246, 9.164], [2.479, 3.949, 8.991], [6.444, 3.907, 4.233], [8.925, 5.229, 0.475], [3.368, 1.216, 9.364], [7.77, 2.876, 7.667], [0.623, 5.87, 5.828], [8.378, 9.863, 1.522]], "Y": [[1.056, 2.074, 6.724], [8.057, 2.332, 1.163], [3.344, 4.388, 5.375], [2.907, 7.279, 0.124]]}}, "run_times": ["a learned potential's quench at 7 K/ps in LAMMPS, 4 melts to a run, 4 runs (398 to 401 atoms): 3,393 to 3,418 s each on 4 vCPUs (AMD EPYC).", "a learned potential's quench of 6 small cells in LAMMPS (81 atoms): 161 s on 4 vCPUs (Intel Xeon).", "r²SCAN relaxation, 6 runs (76 to 84 atoms): 32 to 103 s each on 16 vCPUs (AMD EPYC, Intel Xeon).", "r²SCAN single point, 6 runs (76 to 84 atoms): 6 to 20 s each on 16 vCPUs (AMD EPYC, Intel Xeon).", "HSE06 single point, 6 runs (76 to 84 atoms): 15 to 30 s each on 16 vCPUs (AMD EPYC, Intel Xeon)."]}